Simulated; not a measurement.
{"material": "P4/mmm K₂PtCl₄(100) on I222 Ag₂BaSnS₄(010)", "family": "junctions of semiconductors and insulators", "design": {"substrate": "Ag2BaSnS4", "film": "K2PtCl4", "fit": 1}, "method": "One abrupt interface between two stoichiometric slabs in vacuum, at 0 K, with the film strained to the substrate. Indices are on the axes of each space group's standard setting. Each crystal was relaxed beforehand in r²SCAN+rVV10 in VASP. The learned potential PET-MAD ranked its faces and endings, and with D3 chose the arrangement, and but for magnetic metals and some other magnets set the film's thinning and inner displacements and each slab's far face, which DFT holds as they are. r²SCAN+rVV10 in our DFT code (PAW, 480 eV, dipole correction) relaxed up to 6 Å on each side of the interface, and the same atoms of each slab alone, for up to three pairs of endings. The values are those of the pair with the highest work of separation less the cost of its two cuts, which is the potential's less what the bare slabs gain in DFT. Band edges are those of the unstrained bulk crystals in HSE06, plus any spin–orbit shift from r²SCAN in VASP, lined up by the atoms' potentials in each slab's middle, and followed to the interface along any field there.", "check_against_measurements": {"summary": "The valence offsets were compared with published measurements on 103 pairs, whatever face was measured, and the conduction offsets on 40, many of them derived from measured gaps. They were 0.91 and 0.93 eV off (root mean square). Half of the valence offsets were within 0.38 eV, but 19 missed by over 1 eV, and the worst by 3.9 eV. Sorted afterwards, those with a face that is said to be made neutral by a partly filled plane, or with a warning of a field, did no better than predicting no change, and those with a gap of over 6 eV were about 1.2 eV off. The work and the dipole are unchecked. About a fifth of the library was added after this comparison: most of its magnets, ordered alloys and semimetals, every crystal of over 24 atoms, and those with Pr, Nd or a noble gas.", "properties": {"valence offset": {"bar": "missed, with a mean error in a change of 0.92 eV, against a bar of 0.35 and 1.76 for predicting no change", "least_change_taken_as_resolved": "0.95 eV"}, "conduction offset": {"bar": "missed, with a mean error in a change of 0.70 eV, against a bar of 0.35 and 1.42 for predicting no change", "least_change_taken_as_resolved": "0.95 eV"}}}, "warnings": ["Nothing tests how far the two crystals would react in time, or whether this interface could be grown. Other faces, endings or oxygen contents can give very different values."], "caution": "Some of these results are doubtful; see the notes after them.", "substrate": {"formula": "Ag2BaSnS4", "space_group": "I222", "lattice_lengths_A": [6.845, 7.15, 8.089], "face": "(010)", "cells_in_the_ending": 1, "outer_planes_before_relaxing": "S₂, Ag₂BaSn at 1.4 Å, S₂ at 2.8 Å", "on_the_relaxed_bare_face": "each element's outermost atom lies at a depth of 0.0 Å for S, 1.3 Å for Sn, 1.4 Å for Ag and 1.5 Å for Ba", "hse06_gap_eV": 1.32, "r2scan_rvv10_gap_without_spin_orbit_coupling_eV": 0.72, "spin_orbit_coupling_included": true, "bare_ionisation_energy_eV": 5.44, "bare_electron_affinity_eV": 4.12}, "film": {"formula": "K2PtCl4", "space_group": "P4/mmm", "lattice_lengths_A": [6.973, 6.973, 4.049], "face": "(100)", "cells_in_the_ending": 2, "outer_planes_before_relaxing": "K, Cl₄ at 1.9 Å", "on_the_relaxed_bare_face": "each element's outermost atom lies at a depth of 0.0 Å for K, 1.4 Å for Cl and 3.0 Å for Pt", "note": "The lattice lengths are the unstrained crystal's, and the bare levels the strained film's.", "hse06_gap_eV": 3.07, "r2scan_rvv10_gap_without_spin_orbit_coupling_eV": 2.06, "spin_orbit_coupling_included": true, "bare_ionisation_energy_eV": 4.73, "bare_electron_affinity_eV": 1.66}, "fit": "2 cells of K₂PtCl₄(100) on 1 of Ag₂BaSnS₄(010), with [010] along [100], in 55.4 Å² and 98 atoms; the film is strained by −0.1% and −1.8% in the plane and +0.5% along its normal", "values": {"valence_offset_eV": 0.01, "conduction_offset_eV": 1.76, "work_of_separation_J_per_m2": 0.2, "shortest_distance_across_A": 3.33, "interface_dipole_eV": -0.7, "alignment": "between types I and II, as the two valence edges are nearly level"}, "standard_errors": {}, "definitions": {"valence_offset_eV": "The film's valence edge less the substrate's.", "conduction_offset_eV": "The film's conduction edge less the substrate's.", "work_of_separation_J_per_m2": "The energy to part the interface into two relaxed slabs, with the film still strained.", "shortest_distance_across_A": "The shortest distance between an atom of the substrate and one of the film.", "interface_dipole_eV": "How far joining raises the film's levels against the substrate's, from where a common vacuum level puts them."}, "search": ["the learned potential PET-MAD, with D3's dispersion, relaxed 32 placings, and has a work of separation of 0.23 J/m² for this one", "Ag₂BaSnS₄ ends, before relaxing and in one cell of its face, in S₂, Ag₂BaSn at 1.4 Å, S₂ at 2.8 Å", "K₂PtCl₄(100) is made neutral by a partly filled outer plane, and ends, before relaxing and in 2 cells of its face, in K, Cl₄ at 1.9 Å"], "other_endings": [], "bonding": "shortest distance across 3.33 Å (K–S, the film's atom first); contacts within 1.17 times their covalent radii and 0.7 Å of both atoms' shortest: K–S 3.6 per nm² at 3.33–3.37 Å, K–Ag 1.8 per nm² at 3.56 Å", "structure": {"cell_A": [[6.845, 0.0, 0.0], [0.0, 8.089, 0.0], [0.0, 0.0, 60.48]], "symbols": "S S Ag Ag Ba Sn S S S S Ag Ag Ba Sn S S S S Ag Ag Ba Sn S S S S Ag Ag Ba Sn S S S S Ag Ag Ba Sn S S S S Ag Ag Ba Sn S S S S Ag Ag Ba Sn S S K Cl Cl Cl Cl K Pt K Pt Cl Cl Cl Cl K K Cl Cl Cl Cl K Pt K Pt Cl Cl Cl Cl K K Cl Cl Cl Cl K Pt K Pt Cl Cl Cl Cl K", "substrate_atoms": 56, "positions_from_the_learned_potential_A": [[4.74, 2.49, 7.14], [2.1, 5.6, 7.14], [0.14, 5.5, 8.56], [6.71, 2.59, 8.55], [3.42, 8.09, 8.68], [3.42, 4.05, 8.4], [1.96, 2.68, 9.81], [4.89, 5.41, 9.81], [1.41, 6.71, 10.8], [5.44, 1.39, 10.8], [3.4, 1.52, 12.15], [3.45, 6.56, 12.15], [0.0, 4.05, 12.13], [6.84, 0.0, 12.17], [5.45, 6.71, 13.56], [1.39, 1.38, 13.56], [4.81, 2.67, 14.35], [2.03, 5.42, 14.35], [0.0, 5.57, 15.74], [0.0, 2.52, 15.74], [3.42, 0.0, 15.74], [3.42, 4.04, 15.74], [2.03, 2.67, 17.14], [4.81, 5.42, 17.14], [1.39, 6.71, 17.93], [5.45, 1.38, 17.93], [3.42, 1.52, 19.32], [3.42, 6.57, 19.32], [0.0, 4.04, 19.32], [0.0, 0.0, 19.32], [5.45, 6.71, 20.71], [1.39, 1.38, 20.71], [4.81, 2.67, 21.5], [2.03, 5.42, 21.5], [0.0, 5.57, 22.89], [0.0, 2.52, 22.89], [3.42, 0.0, 22.89], [3.42, 4.04, 22.89], [2.03, 2.67, 24.29], [4.81, 5.42, 24.29], [1.39, 6.71, 25.08], [5.45, 1.38, 25.08], [3.45, 1.51, 26.49], [3.41, 6.58, 26.48], [6.84, 4.04, 26.47], [6.84, 8.08, 26.47], [5.43, 6.72, 27.85], [1.42, 1.36, 27.84], [4.87, 2.62, 28.82], [1.95, 5.43, 28.81], [6.72, 5.48, 30.07], [0.17, 2.54, 29.98], [3.41, 8.07, 30.07], [3.4, 4.04, 30.18], [2.08, 2.52, 31.48], [4.75, 5.54, 31.45], [6.27, 7.17, 53.34], [4.61, 1.13, 51.91], [1.05, 1.14, 51.91], [4.61, 5.13, 51.91], [1.05, 5.11, 51.91], [2.83, 7.17, 50.22], [6.25, 1.12, 50.28], [2.83, 3.12, 50.28], [6.25, 5.13, 50.27], [1.04, 1.11, 48.62], [4.63, 1.11, 48.62], [1.03, 5.13, 48.63], [4.63, 5.14, 48.62], [6.26, 7.17, 46.8], [6.26, 3.12, 46.8], [4.63, 1.13, 44.94], [1.04, 1.07, 44.94], [4.63, 5.17, 44.94], [1.04, 5.12, 44.94], [2.83, 7.17, 43.3], [6.25, 1.1, 43.3], [2.83, 3.12, 43.3], [6.25, 5.14, 43.3], [1.04, 1.07, 41.65], [4.62, 1.13, 41.65], [1.04, 5.11, 41.65], [4.62, 5.18, 41.65], [6.26, 7.17, 39.8], [6.26, 3.12, 39.8], [4.61, 1.11, 37.92], [0.99, 1.1, 37.9], [4.62, 5.14, 38.07], [1.07, 5.15, 38.04], [2.81, 7.19, 36.34], [6.21, 1.06, 36.24], [2.8, 3.12, 36.32], [6.26, 5.19, 36.43], [1.01, 1.03, 34.61], [4.58, 1.05, 34.59], [1.02, 5.25, 34.76], [4.59, 5.2, 34.85], [6.24, 3.25, 33.31]], "relaxed_positions_A": [[4.74, 2.49, 7.14], [2.1, 5.6, 7.14], [0.14, 5.5, 8.56], [6.71, 2.59, 8.55], [3.42, 8.09, 8.68], [3.42, 4.05, 8.4], [1.96, 2.68, 9.81], [4.89, 5.41, 9.81], [1.41, 6.71, 10.8], [5.44, 1.39, 10.8], [3.4, 1.52, 12.15], [3.45, 6.56, 12.15], [0.0, 4.05, 12.13], [6.84, 0.0, 12.17], [5.45, 6.71, 13.56], [1.39, 1.38, 13.56], [4.81, 2.67, 14.35], [2.03, 5.42, 14.35], [0.0, 5.57, 15.74], [0.0, 2.52, 15.74], [3.42, 0.0, 15.74], [3.42, 4.04, 15.74], [2.03, 2.67, 17.14], [4.81, 5.42, 17.14], [1.39, 6.71, 17.93], [5.45, 1.38, 17.93], [3.42, 1.52, 19.32], [3.42, 6.57, 19.32], [0.0, 4.04, 19.32], [0.0, 0.0, 19.32], [5.45, 6.71, 20.71], [1.39, 1.38, 20.71], [4.81, 2.67, 21.5], [2.03, 5.42, 21.5], [0.0, 5.57, 22.89], [0.0, 2.52, 22.89], [3.42, 0.0, 22.89], [3.42, 4.04, 22.89], [2.03, 2.67, 24.29], [4.81, 5.42, 24.29], [1.39, 6.71, 25.08], [5.45, 1.38, 25.08], [3.47, 1.51, 26.5], [3.39, 6.58, 26.49], [6.84, 4.04, 26.48], [6.84, 8.08, 26.46], [5.42, 6.72, 27.84], [1.42, 1.35, 27.84], [4.88, 2.61, 28.82], [1.95, 5.42, 28.8], [6.72, 5.46, 30.04], [0.17, 2.55, 29.98], [3.41, 8.06, 30.1], [3.41, 4.03, 30.18], [2.08, 2.53, 31.49], [4.77, 5.52, 31.45], [6.26, 7.18, 53.36], [4.61, 1.14, 51.94], [1.05, 1.14, 51.94], [4.6, 5.13, 51.93], [1.04, 5.12, 51.94], [2.82, 7.18, 50.25], [6.25, 1.13, 50.3], [2.83, 3.13, 50.3], [6.25, 5.13, 50.3], [1.03, 1.12, 48.65], [4.62, 1.12, 48.65], [1.03, 5.14, 48.65], [4.62, 5.15, 48.65], [6.25, 7.17, 46.83], [6.25, 3.13, 46.83], [4.62, 1.14, 44.97], [1.03, 1.08, 44.97], [4.62, 5.18, 44.97], [1.03, 5.12, 44.97], [2.83, 7.17, 43.32], [6.25, 1.11, 43.32], [2.83, 3.13, 43.32], [6.25, 5.15, 43.32], [1.03, 1.08, 41.68], [4.62, 1.14, 41.68], [1.03, 5.12, 41.68], [4.62, 5.19, 41.68], [6.25, 7.17, 39.82], [6.25, 3.13, 39.82], [4.61, 1.12, 37.89], [0.97, 1.11, 37.89], [4.63, 5.14, 38.05], [1.06, 5.15, 38.03], [2.81, 7.19, 36.39], [6.21, 1.05, 36.22], [2.79, 3.13, 36.3], [6.25, 5.21, 36.41], [1.01, 1.01, 34.6], [4.57, 1.03, 34.57], [1.03, 5.28, 34.75], [4.58, 5.24, 34.83], [6.24, 3.24, 33.39]], "largest_force_eV_per_A": 0.04}, "notes_on_the_results": {"warnings": ["K₂PtCl₄'s bare levels, and so the dipole, are those of its partly filled plane, and may be far from a real surface's. So may the line-up, where the crystals hardly bond."]}, "run_times": ["structure search with the learned potential PET-MAD and D3 (98 atoms): 208 s on 16 vCPUs (AMD EPYC).", "r²SCAN+rVV10 potentials and edges of a bulk crystal in our DFT code, 2 runs (7 to 8 atoms): 5 to 7 s each on 16 vCPUs (AMD EPYC).", "HSE06 band edges of a bulk crystal in our DFT code, 2 runs (7 to 8 atoms): 9 to 10 s each on 16 vCPUs (AMD EPYC, Intel Xeon).", "r²SCAN+rVV10 relaxation of a slab in our DFT code, 3 runs (42 to 98 atoms): 50 to 218 s each on 16 vCPUs (Intel Xeon).", "r²SCAN+rVV10 single point of a slab in our DFT code, 3 runs (42 to 98 atoms): 52 to 196 s each on 16 vCPUs (Intel Xeon)."]}